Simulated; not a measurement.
{"formula": "Mg2ZnGa3", "space_group": "Cm", "property": "plasma frequency and Fermi velocity", "method": {"name": "r²SCAN", "program": "The DFT code and BoltzTraP2 26.3.1", "known_error": "In our tests on 28 metals, its plasma frequencies missed the measured ones by 13% in the median and were mostly too high, most of all in the magnets Fe and FeSn, at 1.7 and 2.6 times the measured."}, "notes": ["BoltzTraP2 interpolated the bands from 554 irreducible k-points. The sums over the Fermi surface are at 300 K, without spin–orbit coupling. The plasma frequency is Drude's, unscreened. All electrons are taken to have one mean free path λ, which isn't calculated. Correlations that make electrons heavier are left out."], "caution": "The crystal's structure or ground state is in some doubt; see the notes after the results.", "values": {"plasma_frequency_eV": 5.61, "rms_fermi_velocity_1e5_m_per_s": 10.5, "resistivity_times_mean_free_path_1e-16_ohm_m2": 17.2, "lowest_plasma_frequency_eV": 4.76, "highest_plasma_frequency_eV": 6.16, "resistivity_times_mean_free_path_along_best_axis_1e-16_ohm_m2": 14.1, "resistivity_times_mean_free_path_along_worst_axis_1e-16_ohm_m2": 22.8}, "structure": {"cell": {"a": 11.472, "b": 4.071, "c": 7.052, "beta": 138.53}, "sites": [["Mg", "2a", 0, 0, 0], ["Mg", "2a", 0.1336, 0, 0.6101], ["Zn", "2a", 0.4035, 0, 0.5486], ["Ga", "2a", 0.4141, 0, 0.1894], ["Ga", "2a", 0.7271, 0, 0.0587], ["Ga", "2a", 0.7188, 0, 0.4226]], "relaxed_in": "r²SCAN", "starting_structure": "a guess, made by putting other elements into another crystal's structure, and relaxing or resizing it with learned potentials"}, "ground_state": {"method": "r²SCAN", "program": "dft", "energy_above_hull_meV_per_atom": 32, "magnetic_order": "none"}, "notes_on_the_results": {"notes": ["The plasma frequency is 6.16 eV along b, 5.81 at 7° from a and 4.76 at 7° from the normal to the ab plane, with a root mean square of 5.61. On their own k-mesh, these sums have 0.20 states per eV and atom at the Fermi level.", "The resistivity times λ is 14.1 × 10⁻¹⁶ Ω m² along b, 16.6 at 3° from a and 22.8 at 3° from the normal to the ab plane, with a harmonic mean of 17.2.", "The remaining notes are on the crystal's structure and ground state.", "The crystal's relaxation moved far from the starting structure."]}, "run_times": {"this_property": ["r²SCAN single point with band energies (6 atoms, 420 k-points, bands at 202 k-points): 25 s on 4 vCPUs (AMD EPYC).", "r²SCAN single point with band energies, 2 runs (6 atoms, 420 k-points): 12 s (bands at 554 k-points) and 16 s (bands at 320 k-points) on 16 vCPUs (AMD EPYC).", "BoltzTraP2, band interpolation and Boltzmann transport, 2 runs (6 atoms, 4 bands): 8 s (202 irreducible k-points) and 8 s (554 irreducible k-points) on 4 vCPUs (AMD EPYC).", "Together these used 10 vCPU-minutes."]}}